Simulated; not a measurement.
{"series": "Wet etching by water, helped by H₃PO₄, with 3 further water molecules: Si–SiH₃, with H or F on the centre", "what_changes": "the number of F groups on the centre", "about": "These values are gathered from the members' own records, and the series may have further members that aren't given here. A pair of members is compared in the methods that have both. The methods disagree on it if two put it in opposite orders, each by more than any stated margin, and it's otherwise too close to tell if one is within that margin. Signs are counted likewise. A percentage is null where the mean size is within the margin. Agreement between methods doesn't show that they're right.", "quantities": [{"quantity": "the free-energy barrier at 25 °C, in kJ/mol, as the largest rise from the separate reactants, their complex or an intermediate", "methods_and_checks": ["Each cluster is a free molecule, whose name gives the bond that breaks after a dash, or as atoms 1 and 2 of its SMILES, and one step's rate isn't a film's etch rate. The functionals' values are def2-TZVPD single points by PySCF 2.15.1, in SMD water unless another continuum is named, on B3LYP-D4's structures, which a learned potential proposed, and with B3LYP-D4's vibrations. Any CCSD(T) is Psi4 1.11's DLPNO, with MP2's correction to the basis limit and ωB97M-V's solvation. The separate reactants are the cluster alone, and the etchant with its waters, each at 1 mol/L but for water, which is pure. Every method's barrier is along the path whose top is the lowest found by ωB97M-V, though it may start from a minimum beside that path, and every method's highest free energy is on that same path, which needn't be the lowest by the other methods. These calculations missed their check against measurements. ωB97M-V's barriers are 13 kJ/mol (17%) off on average for molecules in water, and order 49 of 53 clearly different pairs rightly, but its differences are about as far off as the measured ones are large. Against films' etch rates it's 27 kJ/mol (30%) off for Si, Ge and their compounds, and 44 (54%) too low for metals' oxides. It orders only 24 of 35 clear pairs of films rightly, and wrongly makes nitride faster than silica in dilute HF, and Ge slower than Si in H₂O₂.", "Water's own path also runs in such a bath, so a barrier above water's doesn't mean that this etchant slows the step."], "members": [{"member": "SiH₃–SiH₃", "note": "Direct.", "ωB97M-V": 143.2, "PBE0-D3(BJ)": 138.1, "r²SCAN-D4": 138.4, "LC-ωPBE-D3(BJ)": 153.6, "ωB97M-V in C-PCM": 151.4}, {"member": "SiH₂F–SiH₃", "note": "Associative. Its record lists a doubt.", "ωB97M-V": 103.7, "PBE0-D3(BJ)": 101.7, "r²SCAN-D4": 97.4, "LC-ωPBE-D3(BJ)": 115.8, "ωB97M-V in C-PCM": 111.9}, {"member": "SiHF₂–SiH₃", "note": "Associative.", "ωB97M-V": 101.0, "PBE0-D3(BJ)": 96.3, "r²SCAN-D4": 88.9, "LC-ωPBE-D3(BJ)": 110.9, "ωB97M-V in C-PCM": 110.9}, {"member": "SiF₃–SiH₃", "note": "Associative.", "ωB97M-V": 118.5, "PBE0-D3(BJ)": 114.8, "r²SCAN-D4": 105.2, "LC-ωPBE-D3(BJ)": 130.4, "ωB97M-V in C-PCM": 130.7}], "agreement": {"margin": 4.0, "all methods": {"on_each_member's_sign": {"agree": 4, "disagree": 0}, "on_each_pair's_order": {"agree": 5, "disagree": 0, "too_close_to_tell": 1}}, "PBE0-D3(BJ) against ωB97M-V": {"on_each_member's_sign": {"agree": 4, "disagree": 0}, "on_each_pair's_order": {"agree": 5, "disagree": 0, "too_close_to_tell": 1}, "mean_difference": -3.88, "mean_absolute_difference_as_percent_of_the_mean_size": 3.3, "mean_absolute_difference_in_changes_between_members_as_percent_of_their_mean_size": 7.3}, "r²SCAN-D4 against ωB97M-V": {"on_each_member's_sign": {"agree": 4, "disagree": 0}, "on_each_pair's_order": {"agree": 5, "disagree": 0, "too_close_to_tell": 1}, "mean_difference": -9.12, "mean_absolute_difference_as_percent_of_the_mean_size": 7.8, "mean_absolute_difference_in_changes_between_members_as_percent_of_their_mean_size": 22.1}, "LC-ωPBE-D3(BJ) against ωB97M-V": {"on_each_member's_sign": {"agree": 4, "disagree": 0}, "on_each_pair's_order": {"agree": 5, "disagree": 0, "too_close_to_tell": 1}, "mean_difference": 11.1, "mean_absolute_difference_as_percent_of_the_mean_size": 9.5, "mean_absolute_difference_in_changes_between_members_as_percent_of_their_mean_size": 5.7}, "ωB97M-V in C-PCM against ωB97M-V": {"on_each_member's_sign": {"agree": 4, "disagree": 0}, "on_each_pair's_order": {"agree": 5, "disagree": 0, "too_close_to_tell": 1}, "mean_difference": 9.63, "mean_absolute_difference_as_percent_of_the_mean_size": 8.3, "mean_absolute_difference_in_changes_between_members_as_percent_of_their_mean_size": 9.7}}}, {"quantity": "the path's highest free energy above the separate reactants at 25 °C, in kJ/mol", "methods_and_checks": ["Each cluster is a free molecule, whose name gives the bond that breaks after a dash, or as atoms 1 and 2 of its SMILES, and one step's rate isn't a film's etch rate. The functionals' values are def2-TZVPD single points by PySCF 2.15.1, in SMD water unless another continuum is named, on B3LYP-D4's structures, which a learned potential proposed, and with B3LYP-D4's vibrations. Any CCSD(T) is Psi4 1.11's DLPNO, with MP2's correction to the basis limit and ωB97M-V's solvation. The separate reactants are the cluster alone, and the etchant with its waters, each at 1 mol/L but for water, which is pure. Every method's barrier is along the path whose top is the lowest found by ωB97M-V, though it may start from a minimum beside that path, and every method's highest free energy is on that same path, which needn't be the lowest by the other methods. These calculations missed their check against measurements. ωB97M-V's barriers are 13 kJ/mol (17%) off on average for molecules in water, and order 49 of 53 clearly different pairs rightly, but its differences are about as far off as the measured ones are large. Against films' etch rates it's 27 kJ/mol (30%) off for Si, Ge and their compounds, and 44 (54%) too low for metals' oxides. It orders only 24 of 35 clear pairs of films rightly, and wrongly makes nitride faster than silica in dilute HF, and Ge slower than Si in H₂O₂.", "Water's own path also runs in such a bath, so a barrier above water's doesn't mean that this etchant slows the step."], "members": [{"member": "SiH₃–SiH₃", "ωB97M-V": 143.2, "PBE0-D3(BJ)": 138.1, "r²SCAN-D4": 138.4, "LC-ωPBE-D3(BJ)": 153.6, "ωB97M-V in C-PCM": 151.4}, {"member": "SiH₂F–SiH₃", "ωB97M-V": 103.7, "PBE0-D3(BJ)": 101.7, "r²SCAN-D4": 97.4, "LC-ωPBE-D3(BJ)": 115.8, "ωB97M-V in C-PCM": 111.9}, {"member": "SiHF₂–SiH₃", "ωB97M-V": 101.0, "PBE0-D3(BJ)": 96.3, "r²SCAN-D4": 88.9, "LC-ωPBE-D3(BJ)": 110.9, "ωB97M-V in C-PCM": 110.9}, {"member": "SiF₃–SiH₃", "ωB97M-V": 118.5, "PBE0-D3(BJ)": 114.8, "r²SCAN-D4": 105.2, "LC-ωPBE-D3(BJ)": 130.4, "ωB97M-V in C-PCM": 130.7}], "agreement": {"margin": 4.0, "all methods": {"on_each_member's_sign": {"agree": 4, "disagree": 0}, "on_each_pair's_order": {"agree": 5, "disagree": 0, "too_close_to_tell": 1}}, "PBE0-D3(BJ) against ωB97M-V": {"on_each_member's_sign": {"agree": 4, "disagree": 0}, "on_each_pair's_order": {"agree": 5, "disagree": 0, "too_close_to_tell": 1}, "mean_difference": -3.88, "mean_absolute_difference_as_percent_of_the_mean_size": 3.3, "mean_absolute_difference_in_changes_between_members_as_percent_of_their_mean_size": 7.3}, "r²SCAN-D4 against ωB97M-V": {"on_each_member's_sign": {"agree": 4, "disagree": 0}, "on_each_pair's_order": {"agree": 5, "disagree": 0, "too_close_to_tell": 1}, "mean_difference": -9.12, "mean_absolute_difference_as_percent_of_the_mean_size": 7.8, "mean_absolute_difference_in_changes_between_members_as_percent_of_their_mean_size": 22.1}, "LC-ωPBE-D3(BJ) against ωB97M-V": {"on_each_member's_sign": {"agree": 4, "disagree": 0}, "on_each_pair's_order": {"agree": 5, "disagree": 0, "too_close_to_tell": 1}, "mean_difference": 11.1, "mean_absolute_difference_as_percent_of_the_mean_size": 9.5, "mean_absolute_difference_in_changes_between_members_as_percent_of_their_mean_size": 5.7}, "ωB97M-V in C-PCM against ωB97M-V": {"on_each_member's_sign": {"agree": 4, "disagree": 0}, "on_each_pair's_order": {"agree": 5, "disagree": 0, "too_close_to_tell": 1}, "mean_difference": 9.63, "mean_absolute_difference_as_percent_of_the_mean_size": 8.3, "mean_absolute_difference_in_changes_between_members_as_percent_of_their_mean_size": 9.7}}}]}